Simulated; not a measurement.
{"material": "amorphous Si₈₁La₁₉ oxynitride with 18% N", "family": "silicate, aluminate and oxynitride glasses", "design": {"Al": 0, "Mg": 0, "Sr": 0, "La": 19, "Y": 0, "Sc": 0, "Ta": 0, "Ti": 0, "nitrogen": 18}, "nominal_atomic_percent": {"Si": 29.48, "La": 6.92, "O": 52.16, "N": 11.45}, "method": "One small cell of this glass, which a learned potential quenched from the melt. r²SCAN in the DFT code relaxed the atoms without spin, in a cell whose volume the potential had set, and HSE06 was run on the result. A gap lies between a cell's highest filled and lowest empty levels at Γ, so tail and defect states count. The formation energy is from the elements' crystals and O₂ and N₂ molecules, with no correction. The quench is many orders of magnitude faster than any real melt's, and the glass has no hydrogen or pores, so a deposited film may be denser or lighter. This composition may crystallise, unmix or lose nitrogen when it is really melted.", "check_against_measurements": "None of these values has been checked against measurements.", "atoms_in_the_cell": {"La": 5, "N": 9, "O": 40, "Si": 23}, "shows_crystalline_order": false, "formation_energy_ev_per_atom": -2.676, "r2scan_gap_ev": 3.875, "hse06_gap_ev": 5.017, "relaxation": {"converged": true, "steps": 7, "energy_change_ev": -0.099, "largest_force_left_ev_per_angstrom": 0.052}, "structure_from_the_learned_potential": {"cubic_cell_side_angstrom": 10.292, "positions_angstrom": {"La": [[6.153, 9.032, 2.202], [1.961, 7.053, 1.104], [9.711, 9.359, 10.224], [3.008, 1.112, 1.921], [8.871, 5.249, 1.933]], "N": [[4.756, 8.499, 9.343], [7.428, 2.29, 7.646], [2.436, 2.199, 7.544], [1.144, 4.647, 8.185], [4.731, 4.833, 3.652], [2.927, 6.325, 9.416], [6.897, 3.152, 0.075], [9.75, 1.508, 4.25], [4.356, 3.669, 1.167]], "O": [[6.448, 4.037, 5.615], [0.577, 4.953, 0.604], [6.981, 7.446, 8.284], [6.601, 10.018, 7.974], [4.558, 10.157, 3.611], [4.441, 3.367, 8.867], [1.071, 3.27, 5.618], [4.574, 6.655, 7.285], [9.887, 9.045, 4.532], [9.927, 4.166, 3.523], [6.105, 1.064, 1.779], [2.552, 9.789, 8.038], [3.118, 4.666, 6.321], [3.826, 0.959, 9.693], [0.499, 7.363, 9.217], [1.886, 2.769, 10.036], [7.278, 8.944, 0.083], [7.57, 4.934, 7.814], [10.176, 7.795, 2.058], [1.143, 0.258, 6.013], [8.62, 0.882, 9.607], [2.578, 2.926, 3.002], [3.556, 6.969, 4.898], [9.49, 3.271, 9.415], [1.922, 6.902, 6.932], [6.427, 0.603, 5.557], [6.862, 3.456, 2.943], [3.813, 0.496, 6.006], [8.133, 6.072, 10.249], [2.47, 9.337, 0.396], [8.698, 9.94, 2.45], [4.409, 7.416, 2.404], [2.669, 5.562, 2.745], [8.627, 2.167, 1.805], [8.826, 0.166, 6.513], [8.931, 3.654, 5.885], [5.612, 5.616, 9.531], [0.612, 0.711, 1.776], [7.883, 7.575, 3.204], [4.928, 2.322, 4.391]], "Si": [[4.405, 6.803, 8.901], [1.515, 6.355, 8.434], [0.675, 3.896, 9.675], [9.2, 8.501, 3.161], [10.006, 3.181, 4.765], [3.303, 6.28, 6.335], [3.419, 9.639, 9.404], [7.333, 0.717, 6.924], [6.986, 2.381, 1.658], [3.17, 2.372, 9.065], [2.459, 0.632, 6.847], [1.902, 3.73, 6.903], [3.548, 4.112, 2.551], [4.936, 0.777, 4.887], [7.584, 3.73, 6.729], [5.793, 3.677, 4.194], [7.234, 5.995, 8.957], [9.967, 0.185, 5.347], [8.123, 2.372, 9.269], [6.44, 8.813, 9.009], [5.317, 3.897, 10.148], [9.577, 1.101, 2.584], [3.995, 6.327, 3.496]]}}, "structure_relaxed_by_dft": {"cubic_cell_side_angstrom": 10.292, "positions_angstrom": {"La": [[6.183, 9.032, 2.238], [1.982, 7.071, 1.111], [9.734, 9.384, 10.225], [3.083, 1.141, 1.934], [8.908, 5.328, 1.971]], "N": [[4.777, 8.5, 9.315], [7.447, 2.286, 7.648], [2.433, 2.201, 7.541], [1.127, 4.655, 8.185], [4.708, 4.823, 3.675], [2.908, 6.38, 9.403], [6.855, 3.118, 0.074], [9.772, 1.492, 4.234], [4.323, 3.683, 1.181]], "O": [[6.435, 4.005, 5.615], [0.598, 4.968, 0.614], [6.996, 7.425, 8.288], [6.653, 9.997, 7.964], [4.578, 10.125, 3.648], [4.423, 3.374, 8.87], [1.082, 3.248, 5.601], [4.548, 6.661, 7.267], [9.909, 9.039, 4.524], [9.95, 4.15, 3.51], [6.073, 1.071, 1.798], [2.557, 9.788, 8.037], [3.081, 4.685, 6.306], [3.819, 0.966, 9.686], [0.475, 7.38, 9.218], [1.882, 2.783, 10.036], [7.291, 8.929, 0.092], [7.578, 4.929, 7.792], [10.179, 7.809, 2.055], [1.162, 0.26, 5.996], [8.617, 0.889, 9.593], [2.549, 2.927, 3.007], [3.538, 6.99, 4.9], [9.471, 3.282, 9.456], [1.892, 6.923, 6.934], [6.458, 0.626, 5.552], [6.855, 3.458, 2.946], [3.848, 0.504, 6.029], [8.093, 5.985, 10.258], [2.519, 9.322, 0.397], [8.678, 9.941, 2.468], [4.43, 7.414, 2.42], [2.661, 5.57, 2.752], [8.608, 2.15, 1.802], [8.854, 0.184, 6.507], [8.931, 3.622, 5.869], [5.59, 5.613, 9.507], [0.599, 0.695, 1.735], [7.9, 7.577, 3.228], [4.921, 2.297, 4.346]], "Si": [[4.394, 6.807, 8.879], [1.487, 6.378, 8.432], [0.663, 3.914, 9.685], [9.206, 8.507, 3.157], [10.012, 3.166, 4.746], [3.264, 6.297, 6.331], [3.431, 9.638, 9.399], [7.36, 0.716, 6.923], [6.974, 2.376, 1.673], [3.156, 2.374, 9.066], [2.473, 0.632, 6.848], [1.885, 3.734, 6.899], [3.514, 4.121, 2.567], [4.958, 0.772, 4.894], [7.585, 3.717, 6.715], [5.779, 3.661, 4.19], [7.225, 5.97, 8.957], [9.986, 0.175, 5.333], [8.112, 2.382, 9.284], [6.467, 8.798, 9.009], [5.286, 3.89, 10.16], [9.576, 1.096, 2.568], [3.986, 6.327, 3.507]]}}, "run_times": ["a learned potential's quench at 7 K/ps in LAMMPS, 4 melts to a run, 4 runs (399 to 401 atoms): 4,328 to 5,704 s each on 4 vCPUs (AMD EPYC).", "a learned potential's quench of 6 small cells in LAMMPS (80 atoms): 199 s on 4 vCPUs (AMD EPYC).", "r²SCAN relaxation, 6 runs (77 to 82 atoms): 31 to 99 s each on 16 vCPUs (AMD EPYC, Intel Xeon).", "r²SCAN single point, 6 runs (77 to 82 atoms): 5 to 8 s each on 16 vCPUs (AMD EPYC, Intel Xeon).", "HSE06 single point, 6 runs (77 to 82 atoms): 12 to 28 s each on 16 vCPUs (AMD EPYC, Intel Xeon)."]}